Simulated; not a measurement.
{"title": "Diffusion of S through Ti₂AlC, as an interstitial", "series": ["Light impurities in Ti₂AlC, between the sites", "S in conducting carbides, between the sites"], "method": "Plane-wave PAW DFT in VASP 6.6.1, in a neutral periodic cell of the ideal crystal, of fixed size, with no spin–orbit coupling. The supercells have no spin, though PBEsol tested the guest's main structures for a moment. The learned potentials PET-OMat-S 1.0 and PET-MAD-S 1.6 proposed structures and shaped the optimiser's steps, and give none of the values. r²SCAN relaxed them with quicker settings: a coarse 2×2×2 k-mesh, a smearing of 0.2 eV, a cutoff of 400 eV, and softer PAW datasets, some with fewer semicore shells. Those also gave the guest's force constants, by central differences with the host held still. Its final energies are single points at 500 eV, with the recommended or harder datasets, on a 5×5×4 mesh in the coarse mesh's density (Harris's energy), extrapolated from a smearing of 0.1 eV to none. For those each structure was given any symmetry that it had within 0.1 Å, and stretched to those datasets' lattice, which was relaxed at 800 eV. r²SCAN+rVV10, PBEsol and RPBE gave single points at those structures on the coarse mesh, stretched to each one's own lattice (for r²SCAN+rVV10 only to first order, by the pressure), and take r²SCAN's correction for the mesh and its force constants. Each relaxed its own gases and elements.", "search": "Between them the potentials found 40 forms and tried 115 paths. r²SCAN's runs on those that could matter numbered 59 for single points, 8 for relaxations and 17 for searches for saddles. Each new saddle that converged was followed down to its ends. Twenty random cases were searched again, harder and from another seed but with the same potentials. They gave no path that was over 0.02 eV (1%) lower. The guest may push out a host atom that stays near, but the crystal has no other defect. In a real film, grain boundaries are often much faster than the lattice.", "definitions": "A migration barrier is the highest saddle of the lowest path found on which the guest can travel without end in those directions, over its lowest form. Directions are on the conventional cell's three axes. The diffusivity is a lone interstitial's, from harmonic transition-state theory for each hop found, summed over the crystal's network of them. It counts only the guest's own vibrations, and leaves out the host's, tunnelling, recrossing, expansion, melting and changes of phase. The theory fails where a barrier is under a few kT, and an error of 0.1 eV is 0.75 decades at 400 °C. The activation energy and D₀ are those of the tangent to ln D against 1/kT. The permeability is the interstitials' steady flux times a film's thickness, with 1 bar of each named gas on one side and no guest on the other. It assumes a dilute solution, surfaces in equilibrium with the gases, and that no compound of the guest forms, so under a reactive gas it's only a coefficient, to be scaled down to the guest's real activity. A relaxation volume is the defect's swelling of the crystal at a fixed shape: the rise in the cell's pressure times its volume, over the bulk modulus for an even scaling of the perfect crystal. A free crystal's can differ much where the crystal is anisotropic or its atoms shift under pressure, and a small one even in sign. The strain energy is roughly what the even swelling would release, and hasn't been taken off.", "known_errors": "We found no sound measurement for this sort of guest and host, so these values are unchecked. In tests, a still finer mesh moved barriers by up to 0.04 eV (3%) in eight cases, harder datasets at 600 eV by up to 0.01 eV (1%) in six, and a self-consistent density by as much in five. The fine mesh's own correction can be 0.2 eV (about 10%), so the path that the coarse one chose may not be quite the lowest. The cell's size wasn't tested. Relaxation volumes come from the coarse mesh, and were up to 12% off for five interstitials, and probably about 20% for copper's vacancy, though one doubtful test gave 50%. A hop that seemed to lie well under the highest had only one single point, which can miss its top.", "doubts": ["Some of these results are doubtful; see the notes after them."], "host": {"name": "Ti₂AlC", "structure": "layered MAX phase", "space_group": "P6_3/mmc (194)", "r²SCAN lattice constants, Å": [3.057, 3.057, 13.713], "r²SCAN bulk modulus, under a uniform stretch with no relaxation, GPa": 170, "supercell": "128 sites, about 12 Å or more from their images", "formation energy, eV per atom": {"r²SCAN": -0.82, "r²SCAN+rVV10": -0.82, "PBEsol": -0.76, "RPBE": -0.73}, "r²SCAN mean Bader charges, e": {"Ti": 1.42, "Al": -0.82, "C": -2.02}}, "traps": "In r²SCAN, the Al vacancy binds this guest by 3.75 eV. In r²SCAN, the C vacancy binds this guest by 3.21 eV. In r²SCAN, the Ti vacancy binds this guest by 3.42 eV. That vacancy isn't a plain one: when alone a host atom takes another element's site, and with the guest a host atom takes another element's site. With vacancies in equilibrium, r²SCAN has at most about 10^-6 of the guests as interstitials at 400 °C. So a measured diffusivity would be that much lower, unless the guest moves faster with vacancies, which wasn't calculated. Such traps lower the effective diffusivity, but not the steady permeation by interstitials.", "values": {"migration barrier within the (0 0 1) plane, eV": {"note": "In RPBE this barrier is an estimate, as the highest hop there has no final energy. That hop keeps its height, with the quicker settings, relative to the nearest saddle in energy that has one.", "static": {"r²SCAN": 0.31, "r²SCAN+rVV10": 0.28, "PBEsol": 0.23, "RPBE": 0.31}, "with zero-point energies": {"r²SCAN": 0.27, "r²SCAN+rVV10": 0.24, "PBEsol": 0.19, "RPBE": 0.27}}, "migration barrier in all three dimensions, eV": {"static": {"r²SCAN": 4.71, "r²SCAN+rVV10": 4.76, "PBEsol": 4.34, "RPBE": 4.23}, "with zero-point energies": {"r²SCAN": 4.7, "r²SCAN+rVV10": 4.75, "PBEsol": 4.33, "RPBE": 4.22}}, "agreement": "r²SCAN, r²SCAN+rVV10, PBEsol and RPBE put the lowest static barrier from 0.23 to 0.31 eV, a spread of 26% of r²SCAN's value.", "diffusivity in the fastest direction": {"direction, in r²SCAN at 400 °C": "within the (0 0 1) plane", "log₁₀ D, with D in m²/s": {"100 °C": {"r²SCAN": -9.9, "r²SCAN+rVV10": -9.6, "PBEsol": -8.9, "RPBE": -9.9}, "400 °C": {"r²SCAN": -8.1, "r²SCAN+rVV10": -8.0, "PBEsol": -7.6, "RPBE": -8.1}, "800 °C": {"r²SCAN": -7.3, "r²SCAN+rVV10": -7.2, "PBEsol": -7.0, "RPBE": -7.3}}, "activation energy at 400 °C, eV": {"r²SCAN": 0.29, "r²SCAN+rVV10": 0.27, "PBEsol": 0.22, "RPBE": 0.29}, "log₁₀ D₀ at 400 °C, with D₀ in m²/s": {"r²SCAN": -5.9, "r²SCAN+rVV10": -5.9, "PBEsol": -6.0, "RPBE": -5.9}}, "diffusivity in the slowest direction": {"direction, in r²SCAN at 400 °C": "along [0 0 1]", "log₁₀ D, with D in m²/s": {"100 °C": {"r²SCAN": -69.4, "r²SCAN+rVV10": -70.0, "PBEsol": -64.4, "RPBE": -62.9}, "400 °C": {"r²SCAN": -41.1, "r²SCAN+rVV10": -41.4, "PBEsol": -38.3, "RPBE": -37.5}, "800 °C": {"r²SCAN": -27.9, "r²SCAN+rVV10": -28.1, "PBEsol": -26.2, "RPBE": -25.7}}, "activation energy at 400 °C, eV": {"r²SCAN": 4.71, "r²SCAN+rVV10": 4.76, "PBEsol": 4.33, "RPBE": 4.23}, "log₁₀ D₀ at 400 °C, with D₀ in m²/s": {"r²SCAN": -5.8, "r²SCAN+rVV10": -5.8, "PBEsol": -5.9, "RPBE": -5.8}}, "log₁₀ of the permeability in the fastest direction, in atoms m⁻¹ s⁻¹": {"under S₂": {"100 °C": {"r²SCAN": 21.5, "r²SCAN+rVV10": 24.3, "PBEsol": 25.7, "RPBE": 16.1}, "400 °C": {"r²SCAN": 19.6, "r²SCAN+rVV10": 21.2, "PBEsol": 22.0, "RPBE": 16.6}, "800 °C": {"r²SCAN": 18.8, "r²SCAN+rVV10": 19.8, "PBEsol": 20.3, "RPBE": 16.9}}, "under H₂S and H₂": {"100 °C": {"r²SCAN": 13.6, "r²SCAN+rVV10": 16.4, "PBEsol": 15.8, "RPBE": 8.7}, "400 °C": {"r²SCAN": 16.3, "r²SCAN+rVV10": 17.9, "PBEsol": 17.5, "RPBE": 13.6}, "800 °C": {"r²SCAN": 17.7, "r²SCAN+rVV10": 18.7, "PBEsol": 18.4, "RPBE": 16.0}}}}, "the lowest form, in r²SCAN": {"form": "The guest lies 1.76 Å from the nearest site, which is one of Al.", "guest's nearest atoms' distances, Å": {"Ti": [2.26, 2.26], "Al": [2.32, 2.32, 2.32]}, "guest's Bader charge, e": -1.9, "guest's Bader volume, Å³": 22.4, "quanta of the guest's vibrations, meV": [36, 36, 52], "relaxation volume, Å³": 9.6, "strain energy of the fixed cell, eV": 0.03, "atoms around the guest (x y z from it, Å)": "Ti 0.00 0.00 2.26; Ti 0.00 0.00 -2.26; Al -2.01 -1.16 0.00; Al 2.01 -1.16 0.00; Al 0.00 2.32 0.00; Al 0.00 -3.56 0.00; Al -3.09 1.78 0.00; Al 3.09 1.78 0.00"}, "the highest saddle for travel within the (0 0 1) plane, in r²SCAN": {"on a hop in which": "the guest moves 1.32 Å and an atom of Al moves 1.15 Å", "form": "The guest lies 0.72 Å from the nearest site, which is one of Al. Site with no atom of its own within 0.7 Å: Al (0.7 Å from the guest). An atom of Al (2.3 Å from the guest) lies off the sites, or shares one.", "guest's nearest atoms' distances, Å": {"Al": [2.31, 2.63, 2.83], "Ti": [2.51, 2.51]}, "guest's Bader charge, e": -1.66, "guest's Bader volume, Å³": 23.6, "quanta of the guest's vibrations across the path, meV": [22, 28], "relaxation volume, Å³": 5.1, "strain energy of the fixed cell, eV": 0.01, "atoms around the guest (x y z from it, Å)": "Al -0.26 2.29 0.00; Ti -0.23 -1.12 2.23; Ti -0.23 -1.12 -2.23; Al 1.52 -2.15 0.00; Al -1.94 -2.06 0.00; Ti 1.33 1.57 2.20; Ti 1.33 1.57 -2.20; Al 3.10 0.63 0.00; Ti -1.80 1.58 2.23; Ti -1.80 1.58 -2.23"}, "the highest saddle for travel in all three dimensions, in r²SCAN": {"on a hop in which": "the guest moves 2.67 Å", "form": "The guest lies 1.79 Å from the nearest site, which is one of C. Site with no atom of its own within 0.7 Å: C (1.8 Å from the guest). An atom of C (4.0 Å from the guest) lies off the sites, or shares one.", "guest's nearest atoms' distances, Å": {"Ti": [2.16, 2.16, 2.23], "Al": [2.47, 2.64, 2.64]}, "guest's Bader charge, e": -1.84, "guest's Bader volume, Å³": 21.3, "quanta of the guest's vibrations across the path, meV": [42, 58], "relaxation volume, Å³": 14.0, "strain energy of the fixed cell, eV": 0.06, "atoms around the guest (x y z from it, Å)": "Ti 0.21 -2.09 0.51; Ti -1.70 1.23 0.51; Ti 1.88 1.08 0.53; Al -1.53 -0.89 -1.72; Al 1.83 -0.86 -1.70; Al 0.17 2.02 -1.70; Ti -1.43 -0.83 2.95; C -1.38 -2.58 1.76; C -2.93 0.09 1.76; Ti -2.95 -1.70 0.65"}, "path": {"about": "These hops can be repeated without end, with any steps between forms that differ by under 0.35 Å, which are taken to have no barrier and aren't listed. Energies here are r²SCAN's with the quicker settings, which can be 0.1 eV or more off, over form A, which is the lowest. A form with no energy wasn't fully relaxed in DFT, and its shape may be a learned potential's.", "forms": {"A": {"energy, eV": 0.0, "form": "The guest lies 1.76 Å from the nearest site, which is one of Al.", "guest's nearest atoms' distances, Å": {"Ti": [2.26, 2.26], "Al": [2.32, 2.32, 2.32]}}, "B": {"energy, eV": 0.32, "form": "The guest lies 0.73 Å from the nearest site, which is one of Al. Sites with no atom of their own within 0.7 Å: Al (0.7 Å from the guest), Al (3.8 Å from the guest). An atom of Al (2.3 Å from the guest) lies off the sites, or shares one. An atom of Al (4.2 Å from the guest) lies off the sites, or shares one.", "guest's nearest atoms' distances, Å": {"Al": [2.31, 2.67, 2.91], "Ti": [2.59, 2.59, 2.81, 2.81]}}, "C": {"energy, eV": 0.18, "form": "The guest lies 1.63 Å from the nearest site, which is one of Al. Site with no atom of its own within 0.7 Å: Al (1.6 Å from the guest). An atom of Al (2.3 Å from the guest) lies off the sites, or shares one.", "guest's nearest atoms' distances, Å": {"Al": [2.3, 2.31, 2.39], "Ti": [2.73, 2.73, 2.81, 2.81, 2.91, 2.91]}}, "D": {"energy, eV": null, "form": "The guest lies 1.74 Å from the nearest site, which is one of Al.", "guest's nearest atoms' distances, Å": {"Al": [2.29, 2.31, 2.31], "Ti": [2.8, 2.8, 2.81, 2.81, 2.83, 2.83]}}}, "hops": [{"from": "A", "to": "B", "in which": "the guest moves 1.32 Å and an atom of Al moves 1.15 Å", "top, eV": 0.33}, {"from": "B", "to": "C", "top, eV": null, "note": "No saddle was shown to join these forms. The path is a learned potential's or a straight one, which DFT checked only by single points."}, {"from": "C", "to": "D", "top, eV": null, "note": "No saddle was shown to join these forms. The path is a learned potential's or a straight one, which DFT checked only by single points."}, {"from": "D", "to": "C", "top, eV": null, "note": "No saddle was shown to join these forms. The path is a learned potential's or a straight one, which DFT checked only by single points."}, {"from": "C", "to": "B", "top, eV": null, "note": "No saddle was shown to join these forms. The path is a learned potential's or a straight one, which DFT checked only by single points."}, {"from": "B", "to": "A", "in which": "the guest moves 1.32 Å and an atom of Al moves 1.15 Å", "top, eV": 0.33}]}, "notes_on_the_results": {"doubts": ["The barrier rests on a hop that DFT checked only by single points, as no descent from a saddle confirmed it. No path was found without that hop."]}, "run_times": ["a perfect crystal, relaxed in r²SCAN in VASP, 5 runs (1 to 8 atoms): 50 to 968 s each on 32 vCPUs (AMD EPYC).", "a perfect crystal, relaxed in PBEsol in VASP, 4 runs (1 to 8 atoms): 27 to 442 s each on 32 vCPUs (AMD EPYC).", "a perfect crystal, relaxed in RPBE in VASP, 4 runs (1 to 8 atoms): 27 to 431 s each on 32 vCPUs (AMD EPYC, Intel Xeon).", "a perfect crystal, relaxed in r²SCAN+rVV10 in VASP, 4 runs (1 to 8 atoms): 52 to 837 s each on 32 vCPUs (AMD EPYC).", "a reference gas, relaxed in r²SCAN in VASP, with its vibrations, 3 runs (2 to 3 atoms): 197 to 384 s each on 16 vCPUs (AMD EPYC).", "a reference gas, relaxed in PBEsol in VASP, with its vibrations, 3 runs (2 to 3 atoms): 159 to 232 s each on 16 vCPUs (AMD EPYC).", "a reference gas, relaxed in RPBE in VASP, with its vibrations, 3 runs (2 to 3 atoms): 90 to 222 s each on 16 vCPUs (AMD EPYC, Intel Xeon).", "a reference gas, relaxed in r²SCAN+rVV10 in VASP, with its vibrations, 3 runs (2 to 3 atoms): 550 to 1,131 s each on 16 vCPUs (AMD EPYC, Intel Xeon).", "single points in r²SCAN and r²SCAN+rVV10 in VASP, with Bader charges by critic2, and r²SCAN's levels on the fine mesh, 8 runs (128 to 129 atoms): 3,284 to 7,120 s each on 32 vCPUs (AMD EPYC, Intel Xeon).", "a PBEsol single point in VASP, on the coarse mesh, 8 runs (128 to 129 atoms): 662 to 1,464 s each on 16 vCPUs (AMD EPYC, Intel Xeon).", "a RPBE single point in VASP, on the coarse mesh, 8 runs (128 to 129 atoms): 1,026 to 1,559 s each on 16 vCPUs (AMD EPYC, Intel Xeon).", "a search for forms and paths with the learned potential PET-OMat-S 1.0, which only proposes structures (129 atoms): 1,542 s on 8 vCPUs (AMD EPYC).", "a search for forms and paths with the learned potential PET-MAD-S 1.6, which only proposes structures (129 atoms): 1,986 s on 8 vCPUs (AMD EPYC).", "the choice of the next runs, with any further paths from the learned potential PET-OMat-S 1.0, 19 runs: 3 to 438 s each on 4 vCPUs (AMD EPYC, Intel Xeon).", "a r²SCAN single point in VASP, to screen a proposed structure, 59 runs (129 atoms): 575 to 2,042 s each on 16 vCPUs (AMD EPYC, Intel Xeon).", "a r²SCAN relaxation in VASP, with the guest's force constants, 8 runs (129 atoms): 1,619 to 5,332 s each on 32 vCPUs (AMD EPYC, Intel Xeon).", "a r²SCAN search for a saddle in VASP, with the guest's force constants and a descent to its ends, 14 runs (129 atoms): 1,099 to 10,890 s each on 32 vCPUs (AMD EPYC, Intel Xeon).", "a r²SCAN search for a saddle in VASP, from an elastic band, with the guest's force constants and a descent to its ends, 3 runs (129 atoms): 8,256 to 16,780 s each on 32 vCPUs (AMD EPYC, Intel Xeon).", "PBEsol single points in VASP, with and without spin, 2 runs (129 atoms): 1,728 to 1,951 s each on 16 vCPUs (AMD EPYC)."]}